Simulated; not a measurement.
{"formula": "Fr3RbS2", "space_group": "P-4m2", "property": "band gap", "method": {"name": "HSE06, without phonons or spin–orbit coupling, but for the values that name the coupling", "program": "dft", "known_error": "In our tests on 150 semiconductors to which it gave 1 to 4 eV, HSE06 missed the measured gap by 0.3 eV on average, and was up to about 1 eV too narrow in ionic ones."}, "notes": ["The change that spin–orbit coupling makes to the gap is from HSE06 made self-consistent with it.", "In our tests on 16 gaps under 4 eV, HSE06 with the coupling was 0.2 eV narrower than measured on average, and it can be 1 eV narrower in an ionic crystal.", "The remaining notes are on the crystal's structure and ground state.", "Nearly all the compounds of Fr from which the hull is built are copies of like elements' compounds, so a missing competing phase is likelier than usual."], "values": {"band_gap_eV": 2.29, "gap_type": "indirect", "valence_top_at": "M", "conduction_bottom_at": "Γ", "least_direct_gap_eV": 2.39, "least_direct_gap_at": "Γ", "band_gap_with_spin_orbit_eV": 2.22, "least_direct_gap_with_spin_orbit_eV": 2.29}, "structure": {"cell": {"a": 5.744, "c": 8.119}, "sites": [["Fr", "1a", 0, 0, 0], ["Fr", "1b", 0.5, 0.5, 0], ["Fr", "1c", 0.5, 0.5, 0.5], ["Rb", "1d", 0, 0, 0.5], ["S", "2g", 0, 0.5, 0.2582]], "relaxed_in": "r²SCAN+rVV10", "starting_structure": "a guess, made by putting other elements into another crystal's structure, with its cell estimated from like compounds, by learned potentials and a fit to DFT's volumes"}, "ground_state": {"method": "r²SCAN+rVV10", "program": "dft", "energy_above_hull_meV_per_atom": 28, "band_gap_eV": 1.64, "band_gap_with_spin_orbit_eV": 1.58, "magnetic_order": "none"}, "run_times": {"this_property": ["HSE06 single point (6 atoms, 32 k-points): 6 s on 16 vCPUs (AMD EPYC).", "HSE06 single point with band energies (6 atoms, 18 k-points, bands at 1 k-point): 13 s on 16 vCPUs (Intel Xeon).", "HSE06+SOC single point with band energies (6 atoms, 18 k-points, bands at 1 k-point): 5.8 min on 32 vCPUs (Intel Xeon).", "Together these used 3.2 vCPU-hours."]}}